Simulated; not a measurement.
{"formula": "LaCoSb", "space_group": "Cmcm", "property": "orbital make-up of the electronic states", "method": {"name": "r²SCAN, with Löwdin's projections of the states", "program": "our DFT code", "known_error": "In our tests on 61 crystals, our DFT code and VASP agreed within 0.05 eV on a centre and 1 point on a share nine times in ten, but another choice of orbitals often changes a share by 10 to 60% of itself, and typically moves a centre by 0.1 eV, or by 0.3 for an early metal's d and 0.7 for a metal's p."}, "notes": ["Our DFT code projects the states on free atoms' orbitals, made orthogonal by Löwdin's method, and our own script averages over energy, so counts and shares are approximate.", "A shell's centre is the mean energy of the middle 80% of its filled states, over all its element's atoms, and its marks are the means around their 10% and 90% points. Its count includes its share of the bonds, so a formally empty shell has one too.", "Energies are from the Fermi level, and states are counted down to −12 eV, or −17 for La 5d, Sb 5s and Sb 5p. A shell may have gaps between its marks, so its centre is a mean and needn't be a level. Weight in a distant band can pull a mark far out, and the centre too.", "Densities of states are of both spins, and are converged to about 5%, except beside narrow peaks and in dips. Those at the Fermi level are averaged over about 0.1 eV, so beside a steep edge they take in its tail.", "The rest of the states lies in shells that aren't named, such as most elements' outer s, or in no orbital, as between the atoms. Most metals' empty p shells aren't projected on, so their neighbours' counts and shares take in part of that weight.", "The d shell of La is wide enough to take in part of the neighbours' states, so its weight in the filled states and at the Fermi level can be too high.", "The f shell of La is empty in the free atom, so its count is mixed in from other states, and its weight in the filled states and at the Fermi level depends much on the projection.", "These states are calculated without spin–orbit coupling, which would split Sb 5p.", "The remaining notes are on the crystal's structure and ground state.", "r²SCAN can give a metal moments that are too large, or that the real one lacks, and can choose the wrong order."], "caution": "The crystal's structure or ground state is in some doubt; see the notes after the results.", "structure": {"cell": {"a": 4.495, "b": 7.566, "c": 8.665}, "sites": [["La", "4a", 0, 0, 0], ["Co", "4c", 0, 0.3165, 0.25], ["Sb", "4c", 0, 0.6598, 0.25]], "relaxed_in": "r²SCAN", "starting_structure": "a guess, made by putting other elements into a known structure and scaling its cell"}, "values": {"filled_shells": {"La 5d": {"electrons_per_atom": 2.3, "centre_eV": -2.18, "lower_mark_eV": null, "upper_mark_eV": -0.2}, "La 4f": {"electrons_per_atom": 0.2, "centre_eV": -1.69, "lower_mark_eV": -4.4, "upper_mark_eV": -0.2}, "Co 3d": {"electrons_per_atom": 7.8, "centre_eV": -2.04, "lower_mark_eV": -3.6, "upper_mark_eV": -0.7}, "Sb 5s": {"electrons_per_atom": 1.5, "centre_eV": -9.83, "lower_mark_eV": -10.2, "upper_mark_eV": -8.1}, "Sb 5p": {"electrons_per_atom": 3.8, "centre_eV": -3.11, "lower_mark_eV": -4.7, "upper_mark_eV": -1.3}}, "states_at_the_fermi_level_per_eV_per_atom": 0.71, "mean_states_per_eV_per_atom_in_ranges_from_the_fermi_level": {"−1.5 to 0 eV": 0.96, "−0.3 to 0 eV": 0.78, "0 to 0.3 eV": 0.87, "0 to 1.5 eV": 0.67}, "shares_at_the_fermi_level_percent": {"La 5d": 42, "Co 3d": 37, "Sb 5p": 6, "La 4f": 4, "the rest": 10}, "states_at_the_fermi_level_per_eV_per_atom_of_its_element": {"La 5d": 0.9, "La 4f": 0.08, "Co 3d": 0.79, "Sb 5s": 0.006, "Sb 5p": 0.12}}, "ground_state": {"method": "r²SCAN", "program": "our DFT code", "energy_above_hull_meV_per_atom": 362, "magnetic_order": "antiferromagnetic", "kind_of_order_is_decided_in_this_method": false}, "notes_on_the_results": {"notes": ["Part of La 5d lies far down, among the s bands, which pull its lower mark down to −6.9 eV, so that isn't given as a value.", "Within 1.5 eV of the Fermi level the density of states, per eV and atom and averaged over about 0.1 eV, is highest (1.54) at −0.95 eV. It stays above half of that from −1.48 to −0.68 eV. Within 1.5 eV of the Fermi level it is lowest (0.25) at +1.40 eV.", "The remaining notes are on the crystal's structure and ground state.", "The crystal's relaxation began in space group Pnma with 12 atoms in the primitive cell, and ended within 0.03 Å of the higher symmetry of space group Cmcm.", "Started from a learned potential's guess instead, DFT relaxes the crystal into another form, with space group Pnma and 22.77 Å³ per atom, which is 11 meV per atom lower, and which the energy above the hull doesn't count."]}, "run_times": {"this_property": ["Our DFT code, r²SCAN single point with density of states (12 atoms, 160 k-points, 1,080-point k-mesh for the density of states, spin-polarised): 4.7 min on 16 vCPUs (Intel Xeon)."]}}